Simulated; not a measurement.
{"material": "P2₁/c SrBiO₃(011) on P6₃mc AlN(10-10)", "family": "junctions of semiconductors and insulators", "design": {"substrate": "AlN", "film": "SrBiO3", "fit": 1}, "method": "One abrupt interface between two stoichiometric slabs in vacuum, at 0 K, with the film strained to the substrate. Indices are on the axes of each space group's standard setting. Each crystal was relaxed beforehand in r²SCAN+rVV10 in VASP. The learned potential PET-MAD ranked its faces and endings, and with D3 chose the arrangement, and but for magnetic metals and some other magnets set the film's thinning and inner displacements and each slab's far face, which DFT holds as they are. r²SCAN+rVV10 in our DFT code (PAW, 480 eV, dipole correction) relaxed up to 6 Å on each side of the interface, and the same atoms of each slab alone, for up to three pairs of endings. The values are those of the pair with the highest work of separation less the cost of its two cuts, which is the potential's less what the bare slabs gain in DFT. Band edges are those of the unstrained bulk crystals in HSE06, plus any spin–orbit shift from r²SCAN in VASP, lined up by the atoms' potentials in each slab's middle, and followed to the interface along any field there.", "check_against_measurements": {"summary": "The valence offsets were compared with published measurements on 103 pairs, whatever face was measured, and the conduction offsets on 40, many of them derived from measured gaps. They were 0.91 and 0.93 eV off (root mean square). Half of the valence offsets were within 0.38 eV, but 19 missed by over 1 eV, and the worst by 3.9 eV. Sorted afterwards, those with a face that is said to be made neutral by a partly filled plane, or with a warning of a field, did no better than predicting no change, and those with a gap of over 6 eV were about 1.2 eV off. The work and the dipole are unchecked. About a fifth of the library was added after this comparison: most of its magnets, ordered alloys and semimetals, every crystal of over 24 atoms, and those with Pr, Nd or a noble gas.", "properties": {"valence offset": {"bar": "missed, with a mean error in a change of 0.92 eV, against a bar of 0.35 and 1.76 for predicting no change", "least_change_taken_as_resolved": "0.95 eV"}, "conduction offset": {"bar": "missed, with a mean error in a change of 0.70 eV, against a bar of 0.35 and 1.42 for predicting no change", "least_change_taken_as_resolved": "0.95 eV"}}}, "warnings": ["Spin–orbit coupling may close or invert SrBiO₃'s gap, which these edges don't allow for, so they may be out by a few tenths of an eV.", "Nothing tests how far the two crystals would react in time, or whether this interface could be grown. Other faces, endings or oxygen contents can give very different values."], "caution": "Some of these results are doubtful; see the notes after them.", "substrate": {"formula": "AlN", "space_group": "P6_3mc", "lattice_lengths_A": [3.102, 3.102, 4.972], "face": "(10-10)", "cells_in_the_ending": 1, "outer_planes_before_relaxing": "AlN, AlN at 0.9 Å, AlN at 2.7 Å", "on_the_relaxed_bare_face": "each element's outermost atom lies at a depth of 0.0 Å for N and 0.2 Å for Al", "hse06_gap_eV": 5.64, "r2scan_rvv10_gap_without_spin_orbit_coupling_eV": 4.88, "spin_orbit_coupling_included": false, "bare_ionisation_energy_eV": 6.85, "bare_electron_affinity_eV": 1.21}, "film": {"formula": "SrBiO3", "space_group": "P2_1/c", "lattice_lengths_A": [5.937, 6.121, 10.35], "face": "(011)", "cells_in_the_ending": 1, "outer_planes_before_relaxing": "Bi, SrO at 0.9 Å, O₃ at 1.2 Å, SrO₂ at 1.6 Å (the cut goes through a plane of Bi₂, and leaves it partly filled, with Bi)", "on_the_relaxed_bare_face": "each element's outermost atom lies at a depth of 0.0 Å for Bi, 0.6 Å for O and 0.9 Å for Sr", "note": "The lattice lengths are the unstrained crystal's, and the bare levels the strained film's.", "hse06_gap_eV": 1.09, "r2scan_rvv10_gap_without_spin_orbit_coupling_eV": 0.68, "spin_orbit_coupling_included": true, "bare_ionisation_energy_eV": 4.22, "bare_electron_affinity_eV": 3.13}, "fit": "1 cell of SrBiO₃(011) on 4 of AlN(10-10), with [100] along [1-21-3], in 61.7 Å² and 212 atoms; the film is strained by +3.3% and −3.8% in the plane and +0.6% along its normal", "values": {"valence_offset_eV": 0.05, "conduction_offset_eV": -4.51, "work_of_separation_J_per_m2": 2.11, "shortest_distance_across_A": 1.83, "interface_dipole_eV": -2.58, "alignment": "between types I and II, as the two valence edges are nearly level"}, "standard_errors": {}, "definitions": {"valence_offset_eV": "The film's valence edge less the substrate's.", "conduction_offset_eV": "The film's conduction edge less the substrate's.", "work_of_separation_J_per_m2": "The energy to part the interface into two relaxed slabs, with the film still strained.", "shortest_distance_across_A": "The shortest distance between an atom of the substrate and one of the film.", "interface_dipole_eV": "How far joining raises the film's levels against the substrate's, from where a common vacuum level puts them."}, "search": ["the learned potential PET-MAD, with D3's dispersion, relaxed 32 placings, and has a work of separation of 2.30 J/m² for this one", "AlN ends, before relaxing and in one cell of its face, in AlN, AlN at 0.9 Å, AlN at 2.7 Å", "SrBiO₃ ends, before relaxing and in one cell of its face, in Bi, SrO at 0.9 Å, O₃ at 1.2 Å, SrO₂ at 1.6 Å (the cut goes through a plane of Bi₂, and leaves it partly filled, with Bi)"], "other_endings": [], "bonding": "shortest distance across 1.83 Å (O–Al, the film's atom first); contacts within 1.17 times their covalent radii and 0.7 Å of both atoms' shortest: O–Al 6.5 per nm² at 1.83–1.89 Å, Bi–N 3.2 per nm² at 2.25–2.55 Å, Sr–N 4.9 per nm² at 2.44–2.91 Å, Bi–Al 1.6 per nm² at 2.70 Å, Sr–Al 1.6 per nm² at 3.16 Å", "structure": {"cell_A": [[3.102, 4.972, 0.0], [-9.305, 4.972, 0.0], [0.0, 0.0, 56.0]], "symbols": "Al N Al N Al N Al N Al N Al N Al N Al N Al N Al N Al N Al N Al N Al N Al N Al N Al N Al N Al N Al N Al N Al N Al N Al N Al N Al N Al N Al N Al N Al N Al N Al N Al N Al N Al N Al N Al N Al N Al N Al N Al N Al N Al N Al N Al N Al N Al N Al N Al N Al N Al N Al N Al N Al N Al N Al N Bi O Sr O O O Sr O O Bi Bi O O Sr O O O Sr O Bi Bi O Sr O O O Sr O O Bi Bi O O Sr O O O Sr O Bi Bi O Sr O O O Sr O O Bi Bi O O Sr O O O Sr O Bi Bi O Sr O O O Sr O O Bi Bi O O Sr O O O Sr O Bi Bi O Sr O O O Sr O O Bi Bi O O Sr O O O Sr O Bi", "substrate_atoms": 112, "positions_from_the_learned_potential_A": [[-6.21, 4.84, 6.85], [-3.1, 8.06, 6.66], [-4.65, 7.48, 7.42], [-4.65, 5.58, 7.49], [-7.76, 4.95, 9.33], [-4.65, 8.04, 9.3], [-6.2, 7.46, 10.18], [-6.2, 5.56, 10.18], [-6.2, 4.96, 11.98], [-3.1, 8.04, 11.98], [-4.65, 7.45, 12.87], [-4.65, 5.55, 12.87], [-7.75, 4.96, 14.66], [-4.65, 8.04, 14.66], [-6.2, 7.45, 15.56], [-6.2, 5.55, 15.56], [-6.2, 4.96, 17.35], [-3.1, 8.04, 17.35], [-4.65, 7.45, 18.24], [-4.65, 5.55, 18.24], [-7.74, 4.96, 20.06], [-4.64, 8.03, 20.05], [-6.19, 7.42, 20.95], [-6.2, 5.53, 20.94], [-6.16, 4.96, 22.83], [-3.05, 8.03, 22.84], [-4.66, 7.43, 23.65], [-4.59, 5.59, 23.57], [-3.1, 4.84, 6.85], [-3.1, 3.09, 6.66], [-4.65, 2.5, 7.42], [-1.55, 5.58, 7.49], [-4.65, 4.95, 9.33], [-4.65, 3.06, 9.3], [-3.1, 7.46, 10.18], [-3.1, 5.56, 10.18], [-3.1, 4.96, 11.98], [-3.1, 3.07, 11.98], [-1.55, 7.45, 12.87], [-1.55, 5.55, 12.87], [-4.65, 4.96, 14.66], [-4.65, 3.07, 14.66], [-3.1, 7.45, 15.56], [-3.1, 5.55, 15.56], [-3.1, 4.96, 17.35], [-3.1, 3.07, 17.35], [-1.55, 7.45, 18.24], [-1.55, 5.55, 18.24], [-4.66, 4.97, 20.04], [-4.66, 3.07, 20.04], [-3.09, 7.46, 20.99], [-3.1, 5.56, 20.89], [-3.12, 4.96, 22.68], [-3.12, 3.06, 22.72], [-1.48, 7.36, 23.71], [-1.53, 5.52, 23.45], [-6.21, 9.81, 6.85], [-6.2, 8.06, 6.66], [1.55, 2.5, 7.42], [-7.76, 5.58, 7.49], [1.55, 4.95, 9.33], [1.55, 3.06, 9.3], [-0.0, 2.49, 10.18], [-0.0, 0.59, 10.18], [-6.2, 9.94, 11.98], [-6.2, 8.04, 11.98], [-7.75, 7.45, 12.87], [-7.75, 5.55, 12.87], [1.55, 4.96, 14.66], [1.55, 3.07, 14.66], [0.0, 2.48, 15.56], [0.0, 0.58, 15.56], [-6.2, 9.94, 17.35], [-6.2, 8.04, 17.35], [-7.75, 7.45, 18.24], [-7.75, 5.55, 18.24], [1.57, 4.95, 20.01], [1.55, 3.05, 20.05], [-0.0, 2.46, 20.94], [-0.02, 0.58, 20.91], [-6.2, 9.93, 22.71], [-6.19, 8.06, 22.73], [-7.7, 7.39, 23.58], [-7.78, 5.57, 23.49], [-0.0, 4.84, 6.85], [-0.0, 3.09, 6.66], [-1.55, 2.5, 7.42], [1.55, 5.58, 7.49], [-1.55, 4.95, 9.33], [-1.55, 3.06, 9.3], [-3.1, 2.49, 10.18], [-0.0, 5.56, 10.18], [-0.0, 4.96, 11.98], [-0.0, 3.07, 11.98], [-1.55, 2.48, 12.87], [1.55, 5.55, 12.87], [-1.55, 4.96, 14.66], [-1.55, 3.07, 14.66], [-3.1, 2.48, 15.56], [0.0, 5.55, 15.56], [-0.0, 4.96, 17.35], [-0.0, 3.07, 17.35], [-1.55, 2.48, 18.24], [1.55, 5.55, 18.24], [-1.57, 4.97, 20.01], [-1.54, 3.08, 20.04], [-3.11, 2.5, 20.92], [0.01, 5.57, 20.8], [-0.04, 4.99, 22.52], [-0.01, 3.09, 22.77], [-1.61, 2.5, 23.64], [1.48, 5.57, 23.53], [-2.99, 2.52, 49.34], [-1.08, 2.98, 48.67], [0.47, 0.81, 48.42], [-4.18, 3.92, 48.42], [-4.25, 8.11, 48.11], [-6.44, 5.97, 48.13], [-3.12, 6.01, 47.85], [1.79, 4.16, 48.14], [-0.52, 6.14, 47.9], [-6.04, 4.29, 47.09], [0.06, 4.19, 47.09], [0.42, 2.24, 46.42], [-1.79, 4.47, 46.14], [-6.21, 7.66, 46.36], [-2.32, 7.67, 45.85], [-4.78, 5.53, 45.86], [-7.69, 4.56, 45.69], [-2.96, 2.37, 45.54], [1.1, 5.0, 45.43], [0.22, 0.94, 44.59], [-2.96, 5.88, 44.52], [-7.18, 6.94, 43.81], [-6.14, 4.39, 43.62], [-1.31, 2.34, 43.49], [-1.03, 6.26, 43.31], [-3.6, 4.18, 43.22], [0.38, 4.18, 43.1], [-4.15, 7.17, 43.08], [-6.02, 9.5, 42.77], [-2.91, 2.55, 42.09], [-6.01, 7.53, 42.09], [-6.02, 5.55, 41.42], [1.43, 2.9, 41.11], [-3.1, 5.9, 41.09], [0.88, 5.89, 40.96], [-1.7, 3.82, 40.86], [-4.52, 2.76, 40.69], [0.31, 0.72, 40.56], [-4.86, 8.12, 40.37], [-5.97, 4.19, 39.59], [0.23, 4.19, 39.6], [-3.99, 5.23, 38.82], [-2.95, 2.68, 38.63], [-7.43, 5.61, 38.5], [2.16, 4.56, 38.32], [-0.42, 2.48, 38.23], [-5.74, 7.45, 38.1], [-0.96, 5.47, 38.09], [-2.83, 7.8, 37.78], [0.27, 0.85, 37.1], [-2.83, 5.82, 37.1], [-2.83, 3.84, 36.42], [-4.69, 6.17, 36.11], [0.08, 4.19, 36.1], [-5.24, 9.16, 35.97], [-7.82, 7.09, 35.87], [-1.33, 1.06, 35.7], [-5.8, 3.99, 35.57], [-1.67, 6.41, 35.38], [-2.78, 2.49, 34.6], [-5.89, 7.46, 34.6], [-0.8, 3.53, 33.82], [0.24, 0.98, 33.63], [-4.24, 3.91, 33.5], [-3.96, 7.83, 33.33], [-6.53, 5.75, 33.24], [-2.55, 5.75, 33.11], [2.22, 3.77, 33.09], [0.36, 6.1, 32.78], [-5.84, 4.12, 32.1], [0.36, 4.12, 32.1], [0.36, 2.14, 31.43], [-1.5, 4.47, 31.12], [-6.03, 7.46, 31.1], [-2.05, 7.46, 30.98], [-4.63, 5.38, 30.88], [-7.45, 4.33, 30.71], [-2.62, 2.28, 30.58], [1.52, 4.71, 30.39], [0.4, 0.78, 29.66], [-2.67, 5.7, 29.55], [-7.12, 6.82, 28.74], [-5.89, 4.13, 28.61], [-1.15, 2.51, 28.55], [-0.72, 6.15, 28.42], [-3.43, 4.1, 27.9], [0.71, 3.99, 28.35], [-3.89, 6.95, 28.07], [-5.74, 9.17, 27.99], [-2.69, 2.37, 27.08], [-5.72, 7.29, 27.12], [-5.96, 5.39, 26.52], [1.56, 2.88, 25.37], [-3.31, 5.53, 25.81], [1.55, 5.62, 26.67], [-1.7, 3.14, 25.36], [-1.2, 7.24, 25.55], [-8.41, 5.41, 25.87], [-4.65, 7.9, 25.4], [0.24, 4.69, 25.21]], "relaxed_positions_A": [[-6.21, 4.84, 6.85], [-3.1, 8.06, 6.66], [-4.65, 7.48, 7.42], [-4.65, 5.58, 7.49], [-7.76, 4.95, 9.33], [-4.65, 8.04, 9.3], [-6.2, 7.46, 10.18], [-6.2, 5.56, 10.18], [-6.2, 4.96, 11.98], [-3.1, 8.04, 11.98], [-4.65, 7.45, 12.87], [-4.65, 5.55, 12.87], [-7.75, 4.96, 14.66], [-4.65, 8.04, 14.66], [-6.2, 7.45, 15.56], [-6.2, 5.55, 15.56], [-6.2, 4.96, 17.35], [-3.1, 8.04, 17.35], [-4.65, 7.45, 18.24], [-4.65, 5.55, 18.24], [-7.74, 4.96, 20.06], [-4.64, 8.03, 20.06], [-6.19, 7.42, 20.96], [-6.19, 5.53, 20.96], [-6.16, 4.96, 22.83], [-3.05, 8.03, 22.84], [-4.65, 7.43, 23.65], [-4.59, 5.58, 23.6], [-3.1, 4.84, 6.85], [-3.1, 3.09, 6.66], [-4.65, 2.5, 7.42], [-1.55, 5.58, 7.49], [-4.65, 4.95, 9.33], [-4.65, 3.06, 9.3], [-3.1, 7.46, 10.18], [-3.1, 5.56, 10.18], [-3.1, 4.96, 11.98], [-3.1, 3.07, 11.98], [-1.55, 7.45, 12.87], [-1.55, 5.55, 12.87], [-4.65, 4.96, 14.66], [-4.65, 3.07, 14.66], [-3.1, 7.45, 15.56], [-3.1, 5.55, 15.56], [-3.1, 4.96, 17.35], [-3.1, 3.07, 17.35], [-1.55, 7.45, 18.24], [-1.55, 5.55, 18.24], [-4.66, 4.97, 20.04], [-4.66, 3.07, 20.04], [-3.09, 7.46, 20.99], [-3.09, 5.56, 20.9], [-3.11, 4.96, 22.69], [-3.11, 3.06, 22.73], [-1.48, 7.37, 23.71], [-1.52, 5.51, 23.5], [-6.21, 9.81, 6.85], [-6.2, 8.06, 6.66], [1.55, 2.5, 7.42], [-7.76, 5.58, 7.49], [1.55, 4.95, 9.33], [1.55, 3.06, 9.3], [-0.0, 2.49, 10.18], [-0.0, 0.59, 10.18], [-6.2, 9.94, 11.98], [-6.2, 8.04, 11.98], [-7.75, 7.45, 12.87], [-7.75, 5.55, 12.87], [1.55, 4.96, 14.66], [1.55, 3.07, 14.66], [0.0, 2.48, 15.56], [0.0, 0.58, 15.56], [-6.2, 9.94, 17.35], [-6.2, 8.04, 17.35], [-7.75, 7.45, 18.24], [-7.75, 5.55, 18.24], [1.57, 4.95, 20.01], [1.56, 3.05, 20.06], [0.0, 2.46, 20.95], [-0.02, 0.58, 20.92], [-6.19, 9.93, 22.71], [-6.19, 8.05, 22.75], [-7.69, 7.38, 23.6], [-7.77, 5.57, 23.52], [-0.0, 4.84, 6.85], [-0.0, 3.09, 6.66], [-1.55, 2.5, 7.42], [1.55, 5.58, 7.49], [-1.55, 4.95, 9.33], [-1.55, 3.06, 9.3], [-3.1, 2.49, 10.18], [-0.0, 5.56, 10.18], [0.0, 4.96, 11.98], [0.0, 3.07, 11.98], [-1.55, 2.48, 12.87], [1.55, 5.55, 12.87], [-1.55, 4.96, 14.66], [-1.55, 3.07, 14.66], [-3.1, 2.48, 15.56], [0.0, 5.55, 15.56], [0.0, 4.96, 17.35], [0.0, 3.07, 17.35], [-1.55, 2.48, 18.24], [1.55, 5.55, 18.24], [-1.57, 4.97, 20.0], [-1.54, 3.07, 20.05], [-3.11, 2.5, 20.92], [0.01, 5.58, 20.81], [-0.04, 5.0, 22.52], [0.0, 3.09, 22.8], [-1.61, 2.5, 23.65], [1.48, 5.57, 23.56], [-3.04, 2.5, 49.33], [-1.14, 2.97, 48.65], [0.42, 0.79, 48.4], [-4.23, 3.91, 48.4], [-4.31, 8.1, 48.1], [-6.5, 5.96, 48.11], [-3.17, 6.0, 47.83], [1.73, 4.15, 48.12], [-0.58, 6.12, 47.88], [-6.09, 4.28, 47.07], [-0.0, 4.17, 47.07], [0.36, 2.22, 46.4], [-1.84, 4.46, 46.12], [-6.27, 7.65, 46.34], [-2.38, 7.66, 45.84], [-4.83, 5.52, 45.84], [-7.75, 4.54, 45.67], [-3.01, 2.36, 45.52], [1.04, 4.98, 45.42], [0.17, 0.93, 44.57], [-3.01, 5.87, 44.51], [-7.23, 6.92, 43.79], [-6.19, 4.37, 43.6], [-1.37, 2.33, 43.47], [-1.08, 6.25, 43.3], [-3.66, 4.17, 43.21], [0.32, 4.17, 43.08], [-4.21, 7.16, 43.06], [-6.07, 9.49, 42.75], [-2.97, 2.54, 42.07], [-6.07, 7.51, 42.08], [-6.08, 5.54, 41.4], [1.37, 2.89, 41.09], [-3.16, 5.89, 41.07], [0.82, 5.88, 40.95], [-1.76, 3.81, 40.85], [-4.58, 2.75, 40.68], [0.26, 0.71, 40.55], [-4.91, 8.11, 40.36], [-6.03, 4.18, 39.58], [0.17, 4.18, 39.58], [-4.04, 5.22, 38.8], [-3.01, 2.67, 38.61], [-7.48, 5.6, 38.48], [2.1, 4.55, 38.3], [-0.47, 2.47, 38.21], [-5.79, 7.44, 38.08], [-1.02, 5.46, 38.07], [-2.88, 7.79, 37.76], [0.22, 0.84, 37.08], [-2.88, 5.81, 37.08], [-2.89, 3.83, 36.41], [-4.75, 6.16, 36.1], [0.03, 4.18, 36.08], [-5.29, 9.15, 35.95], [-7.88, 7.07, 35.85], [-1.39, 1.05, 35.68], [-5.86, 3.97, 35.55], [-1.72, 6.4, 35.36], [-2.84, 2.47, 34.58], [-5.94, 7.44, 34.59], [-0.86, 3.52, 33.81], [0.18, 0.97, 33.61], [-4.29, 3.9, 33.49], [-4.01, 7.81, 33.31], [-6.59, 5.74, 33.22], [-2.61, 5.74, 33.09], [2.17, 3.75, 33.08], [0.3, 6.08, 32.77], [-5.9, 4.11, 32.09], [0.3, 4.11, 32.09], [0.3, 2.13, 31.41], [-1.56, 4.46, 31.1], [-6.09, 7.45, 31.09], [-2.1, 7.45, 30.96], [-4.69, 5.37, 30.86], [-7.5, 4.31, 30.69], [-2.67, 2.27, 30.56], [1.46, 4.7, 30.37], [0.34, 0.79, 29.61], [-2.71, 5.69, 29.5], [-7.17, 6.79, 28.73], [-5.94, 4.13, 28.6], [-1.17, 2.5, 28.59], [-0.75, 6.13, 28.43], [-3.45, 4.08, 27.93], [0.7, 3.96, 28.3], [-3.93, 6.93, 28.06], [-5.79, 9.12, 27.97], [-2.71, 2.35, 27.08], [-5.76, 7.27, 27.08], [-5.98, 5.37, 26.52], [1.58, 2.87, 25.42], [-3.3, 5.51, 25.8], [1.54, 5.63, 26.7], [-1.71, 3.13, 25.37], [-1.21, 7.25, 25.58], [-8.45, 5.4, 25.86], [-4.66, 7.91, 25.41], [0.2, 4.69, 25.19]], "largest_force_eV_per_A": 0.05}, "notes_on_the_results": {"warnings": ["SrBiO₃'s bare levels, and so the dipole, are those of its partly filled plane, and may be far from a real surface's. So may the line-up, where the crystals hardly bond."]}, "run_times": ["structure search with the learned potential PET-MAD and D3 (212 atoms): 711 s on 16 vCPUs (AMD EPYC).", "r²SCAN+rVV10 potentials and edges of a bulk crystal in our DFT code, 2 runs (4 to 20 atoms): 4 to 9 s each on 16 vCPUs (AMD EPYC).", "HSE06 band edges of a bulk crystal in our DFT code (4 atoms): 8 s on 16 vCPUs (Intel Xeon).", "HSE06 band edges of a bulk crystal in our DFT code (20 atoms): 9 s on 60 vCPUs (AMD EPYC).", "r²SCAN+rVV10 relaxation of a slab in our DFT code, 3 runs (100 to 212 atoms): 71 to 711 s each on 16 vCPUs (AMD EPYC).", "r²SCAN+rVV10 single point of a slab in our DFT code, 3 runs (100 to 212 atoms): 25 to 372 s each on 16 vCPUs (AMD EPYC, Intel Xeon)."]}